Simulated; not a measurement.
{"series": "C at the Σ7 (321)[-111] symmetric tilt boundary of fcc metals", "what_changes": "the host", "about": "These values are gathered from the members' own records, and the series may have further members that aren't given here. A pair of members is compared in the methods that have both. The methods disagree on it if two put it in opposite orders, each by more than any stated margin, and it's otherwise too close to tell if one is within that margin. Signs are counted likewise. A percentage is null where the mean size is within the margin. Agreement between methods doesn't show that they're right.", "quantities": [{"quantity": "segregation energy, in eV: the guest's lowest form at the boundary less its lowest in the bulk, so negative where it's bound", "methods_and_checks": ["r²SCAN relaxations, from a learned potential's search, with the other methods as single points on those structures, scaled to their own lattices. They're at 0 K, with one guest in a small periodic cell. In our tests on 14 cases in metals, twice the area moved the lowest segregation energy by 0.04 eV on average (6% of the mean size, and at most 0.20 eV), and the change in the work of separation by 0.05 eV on average (5% of the mean size, and at most 0.39 eV). Harder searches on other potentials found a form over 0.05 eV lower, in the bulk or at the boundary, in none of 40 random cases, and on the faces in 1 of 40. This sort missed its lab check, of segregation energies in metals. Differences between guests' enthalpies in one metal were off by 0.43 eV, or 139% of their measured size. The median of three of our higher-energy boundaries stood for a polycrystal. Ours is the lowest site's energy at 0 K, while a measurement is made hot, and averages over many sites."], "members": [{"member": "Cu", "r²SCAN": -0.7, "PBEsol": -0.74, "RPBE": -0.46}, {"member": "Rh", "r²SCAN": -0.45, "PBEsol": -0.41, "RPBE": -0.36}, {"member": "Ir", "r²SCAN": -1.45, "PBEsol": -1.38, "RPBE": -1.28}], "agreement": {"margin": 0.05, "all methods": {"on_each_member's_sign": {"agree": 3, "disagree": 0}, "on_each_pair's_order": {"agree": 3, "disagree": 0}}, "PBEsol against r²SCAN": {"on_each_member's_sign": {"agree": 3, "disagree": 0}, "on_each_pair's_order": {"agree": 3, "disagree": 0}, "mean_difference": 0.0233, "mean_absolute_difference_as_percent_of_the_mean_size": 5.8, "mean_absolute_difference_in_changes_between_members_as_percent_of_their_mean_size": 11.0}, "RPBE against r²SCAN": {"on_each_member's_sign": {"agree": 3, "disagree": 0}, "on_each_pair's_order": {"agree": 3, "disagree": 0}, "mean_difference": 0.167, "mean_absolute_difference_as_percent_of_the_mean_size": 19.2, "mean_absolute_difference_in_changes_between_members_as_percent_of_their_mean_size": 15.0}}}, {"quantity": "change in the ideal work of separation, in eV for each guest, when the boundary is parted into two free faces, with the guest in its lowest form on or just under either face", "methods_and_checks": ["r²SCAN relaxations, from a learned potential's search, with the other methods as single points on those structures, scaled to their own lattices. They're at 0 K, with one guest in a small periodic cell. In our tests on 14 cases in metals, twice the area moved the lowest segregation energy by 0.04 eV on average (6% of the mean size, and at most 0.20 eV), and the change in the work of separation by 0.05 eV on average (5% of the mean size, and at most 0.39 eV). Harder searches on other potentials found a form over 0.05 eV lower, in the bulk or at the boundary, in none of 40 random cases, and on the faces in 1 of 40. This sort passed its lab check, of the sign of a guest's effect on cohesion in metals. Most of those measurements are loose, and the size of the change is unchecked."], "members": [{"member": "Cu", "r²SCAN": -0.04, "PBEsol": 0.02, "RPBE": -0.08}, {"member": "Rh", "note": "In r²SCAN, on the faces, the cell without the guest is magnetic, which may be an artefact.", "r²SCAN": -0.67, "PBEsol": -0.69, "RPBE": -0.62}, {"member": "Ir", "r²SCAN": -1.16, "PBEsol": -1.13, "RPBE": -1.06}], "agreement": {"margin": 0.05, "all methods": {"on_each_member's_sign": {"agree": 2, "disagree": 0, "too_close_to_tell": 1}, "on_each_pair's_order": {"agree": 3, "disagree": 0}}, "PBEsol against r²SCAN": {"on_each_member's_sign": {"agree": 2, "disagree": 0, "too_close_to_tell": 1}, "on_each_pair's_order": {"agree": 3, "disagree": 0}, "mean_difference": 0.0233, "mean_absolute_difference_as_percent_of_the_mean_size": 5.9, "mean_absolute_difference_in_changes_between_members_as_percent_of_their_mean_size": 7.1}, "RPBE against r²SCAN": {"on_each_member's_sign": {"agree": 2, "disagree": 0, "too_close_to_tell": 1}, "on_each_pair's_order": {"agree": 3, "disagree": 0}, "mean_difference": 0.0367, "mean_absolute_difference_as_percent_of_the_mean_size": 10.2, "mean_absolute_difference_in_changes_between_members_as_percent_of_their_mean_size": 12.5}}}]}